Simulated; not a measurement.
{"film": "amorphous In–Ga–Zn oxide (In:Ga:Zn = 2:2:1)", "defect": "one added F", "series": "Added F atoms in amorphous In–Ga–Zn oxide (In:Ga:Zn = 2:2:1), from site to site", "method": "Plane-wave PAW DFT in our DFT code, at the one k-point (¼, ¼, ¼) and at the film's own fixed lattice. r²SCAN found the structures, with the middle of a smooth cutoff at 330 eV in the searches and then at 540 eV. HSE06, DD-PBE0 and HISS are single points at those structures, at 510 eV. DD-PBE0 has 1/ε∞ = 0.278 of exact exchange, by the film's calculated ε∞, and HISS is a double range-separated hybrid. An even number of electrons was relaxed without spin, and then tested for a lower magnetic state in r²SCAN, but not in the hybrids. \"HSE06, relaxed\" is no single point, but has each structure converged again in HSE06. At each charge DFT relaxed starting structures about the site. Where a first round of those gave a form of the wanted sort, with an even number of electrons, a learned potential proposed more. The lowest form of that sort was taken, which needn't be the lowest in the cell. Where hops were searched, it then settled, step by step, into any lower minimum that it reaches with its charge kept, either over less than 0.2 eV or, if that minimum is no hop away, by a way no higher than its lowest hop. The film wasn't annealed about it. Only the ion F⁻ was searched, between the film's atoms or in the place of an O that it pushes out. The first starts lay within about 3.5 Å of the chosen O, and were followed wherever they relaxed to. A hop moves the defect by over 1.5 Å, or changes which anions are bonded to each other. It keeps its charge all the way, and in r²SCAN has a barrier back of at least 0.15 eV. Ways on which the charge leaves for a band weren't aimed at, and don't count. A move of under 2.5 Å counts only if the ion both loses a metal and gains one. Changing places with an O was hardly searched. A hop may only cross the void that it's in, and leaving that can take several times as much, so the lowest doesn't show how mobile it is. A hop's barrier is r²SCAN's highest saddle over the start, with no zero-point energy or correction for images. Where it has several, those within 0.1 eV of that one were tested too, and some lower ones, as where its prefactor is large. Its rate adds the waiting time over any of them that lengthens the wait by a quarter or more in some method. An untested one may still be the slowest. A rate is along that one way, and counts no time in any minimum but the start. A hop's end may fall further. A single hop may be undone, so these aren't the activation energies of diffusion. Climbing-image nudged elastic bands (NEBs) ran towards the likeliest neighbouring minima. A saddle was sought at each hump, and any that converged was relaxed down both sides, until saddles, or NEBs with no hump, joined the two ends, or a few rounds had run. The lowest hops found are given, with each sort of end in turn. Rates are from harmonic transition-state theory with quantum modes and no thermal expansion, times Skodje and Truhlar's tunnelling factor for a parabolic barrier. A prefactor is one saddle's rate divided by exp(−barrier/kT), so it includes the zero-point energy, which the barrier leaves out. Every method's rate has r²SCAN's prefactor, in which any other mode within 15 cm⁻¹ of zero counts as 15. The modes are the whole cell's, at the lower cutoff. Structures and charges are r²SCAN's. A way that was still unjoined after a few rounds of NEBs was dropped, unless those put it under every joined hop, in which case more were run. In, Ga and Zn count as bonded to O, F or N within 2.65, 2.35 and 2.5 Å, and to Cl within 0.35 more. Two anions are bonded within 2.1 Å, or 2.3 with Cl. A metal's count of O leaves out an added O₂. Its bond to O is broken or made if it passes that length by 0.15 Å on both sides.", "film's_making": "The film is modelled by 8 cubic, periodic and stoichiometric cells of 168 atoms, with no surface and no hydrogen of their own. A learned potential cooled each from a melt, at 10 K/ps from 1,900 to 700 K, at no pressure. r²SCAN relaxed the cells to zero pressure, though a cube keeps a shear stress of about 1 GPa, and aged them: it put a vacancy (neutral, and +2) or a proton at each O, or a hydride beside each metal atom, relaxed, undid that and relaxed again, and kept any form that was over 0.04 eV lower with no O–O or metal–metal bond. A wider search can still find lower ones. A sputtered or ALD film isn't made so, and its structure may differ.", "known_errors": "At 14 sites of seven such defects in two compositions, r²SCAN's search was repeated with about twice the starts and paths. Two, of F and Cl in an O's place, found lower starts and hadn't ended. Of the others' 14 lowest barriers, eight stayed within 0.05 eV, and six fell, by 3 to 23%, so a lower hop is often missed. Converged again in cells four times as large, in r²SCAN at the lower cutoff, 13 barriers moved by 0.06 eV (root mean square; 4% of their mean), and one of them by about 20%. Another, which moves 26 atoms, didn't converge there. At the same structures, 94 r²SCAN barriers, none of them O₂'s, differed in VASP by 0.05 eV (root mean square; 4% of their mean), and the oxide ion's by 9%. Against the RPA at the same structures, 131 barriers of F, Cl, N₂ and the oxide ion differed by 8% in r²SCAN, 4% in HSE06, 5% in DD-PBE0 and 14% in HISS (root mean squares, over their mean of 1.3 eV). These defects' prefactors weren't tested, and nor was the harmonic approximation.", "lab_check": "We know of no measured barrier or rate that is surely this defect's, so these values are unchecked.", "cell": {"atoms": "In28 Ga28 Zn14 O98", "side_Å": 13.03, "film's_density_g/cm³": 5.88}, "site": "cell 6, site 84, an O that was chosen at random, apart from its cell's others", "charges": [{"charge": "−1", "start": {"it_is": "a fluoride ion", "its_anions": [{"atom": "F", "its_metals_(and_how_many_O_each_has)": "Zn at 1.96 Å (3 O), In at 2.10 Å (5 O)", "Bader_charge_e": -0.8}]}, "search": "21 relaxations at neighbouring places, 14 NEBs and 18 saddles, some of which may be the same", "hops": [{"hop": "F moves to another place", "its_move_Å": 2.5, "its_metals": {"kept": "Zn", "lost": "In", "gained": "In2"}, "saddles_on_the_way": 1, "film's_change": {"furthest_move": "F by 2.50 Å", "move_over_0.5_Å": "1 F, 4 O and 1 In", "bonds_broken": "4 In–O and 2 Zn–O", "bonds_made": "1 In–O, 2 Ga–O and 1 Zn–O"}, "saddle": {"its_unstable_mode_moves_most": "O", "its_anions": [{"atom": "F", "its_metals_(and_how_many_O_each_has)": "Zn at 2.00 Å (3 O), In at 2.23 Å (5 O), In at 2.56 Å (5 O)", "Bader_charge_e": -0.8}], "moving_O's_metals": "Ga at 1.81 Å (4 O), Ga at 1.91 Å (5 O), Ga at 2.19 Å (5 O), In at 2.62 Å (7 O)", "atoms_within_3.5_Å_of_the_moving_O_xyz": "O 0.00 0.00 0.00; Ga -1.06 1.35 -0.57; Ga 1.78 -0.45 0.53; Ga -0.62 -2.09 -0.20; O 1.24 -2.24 0.07; In -1.04 0.04 2.41; O -2.09 1.32 1.00; O 1.26 -0.73 2.35; O -1.84 -1.55 -1.45; O -1.33 -1.95 1.55; O 2.60 1.22 0.35; O -0.51 3.07 -0.36; O 1.03 1.75 -2.39; O -2.30 1.28 -1.93; In 1.59 2.89 -0.29", "imaginary_wavenumber_cm⁻¹": 58}, "end": {"it_is": "a fluoride ion", "its_anions": [{"atom": "F", "its_metals_(and_how_many_O_each_has)": "Zn at 2.09 Å (3 O), In at 2.27 Å (5 O), In at 2.32 Å (5 O)", "Bader_charge_e": -0.8}]}, "end_over_the_start_eV": {"r²SCAN": -0.07, "HSE06": 0.02, "DD-PBE0": 0.06, "HISS": 0.18, "HSE06, relaxed": 0.0}, "barrier_eV": {"r²SCAN": 0.33, "HSE06": 0.39, "DD-PBE0": 0.41, "HISS": 0.52, "HSE06, relaxed": 0.38}, "barrier's_range_across_methods": {"eV": 0.19, "percent_of_their_mean": 47}, "zero-point_change_eV": -0.04, "rates": {"100 °C": {"prefactor_THz": 25.0, "log10_of_the_rate_per_second": {"r²SCAN": 9.0, "HSE06": 8.2, "DD-PBE0": 7.8, "HISS": 6.4, "HSE06, relaxed": 8.3}, "range_in_decades": 2.6}, "250 °C": {"prefactor_THz": 22.0, "log10_of_the_rate_per_second": {"r²SCAN": 10.2, "HSE06": 9.6, "DD-PBE0": 9.4, "HISS": 8.3, "HSE06, relaxed": 9.7}, "range_in_decades": 1.8}, "400 °C": {"prefactor_THz": 21.0, "log10_of_the_rate_per_second": {"r²SCAN": 10.9, "HSE06": 10.4, "DD-PBE0": 10.2, "HISS": 9.4, "HSE06, relaxed": 10.5}, "range_in_decades": 1.4}}}, {"hop": "F moves to another place", "its_move_Å": 4.32, "its_metals": {"kept": "none", "lost": "InZn", "gained": "In3"}, "saddles_on_the_way": 1, "film's_change": {"furthest_move": "F by 4.32 Å", "move_over_0.5_Å": "1 F, 5 O, 1 In and 1 Zn", "bonds_broken": "4 In–O, 1 Ga–O and 2 Zn–O", "bonds_made": "1 In–O, 2 Ga–O and 2 Zn–O"}, "saddle": {"its_unstable_mode_moves_most": "F", "its_anions": [{"atom": "F", "its_metals_(and_how_many_O_each_has)": "In at 2.08 Å (5 O), In at 2.20 Å (5 O)", "Bader_charge_e": -0.79}], "atoms_within_3.5_Å_of_the_moving_F_xyz": "F 0.00 0.00 0.00; In -1.00 -0.32 -1.80; In -1.34 -0.49 1.66; O 0.59 -0.34 2.34; O 0.99 0.46 -2.26; O -2.54 -0.71 -0.24; Zn 1.21 2.10 -1.28; Ga 2.13 -0.91 -1.60; O 0.84 -2.23 -1.60; O -2.05 1.43 1.43; O 0.76 2.98 0.39; Zn -2.97 1.39 -0.21; O -1.94 1.75 -2.04; O 3.13 -1.18 0.00", "imaginary_wavenumber_cm⁻¹": 50}, "end": {"it_is": "a fluoride ion", "its_anions": [{"atom": "F", "its_metals_(and_how_many_O_each_has)": "In at 2.23 Å (5 O), In at 2.29 Å (5 O), In at 2.58 Å (5 O)", "Bader_charge_e": -0.8}]}, "end_over_the_start_eV": {"r²SCAN": 0.09, "HSE06": 0.24, "DD-PBE0": 0.31, "HISS": 0.49, "HSE06, relaxed": 0.22}, "barrier_eV": {"r²SCAN": 1.0, "HSE06": 1.22, "DD-PBE0": 1.29, "HISS": 1.57, "HSE06, relaxed": 1.2}, "barrier's_range_across_methods": {"eV": 0.57, "percent_of_their_mean": 45}, "zero-point_change_eV": -0.1, "rates": {"100 °C": {"prefactor_THz": 1200.0, "log10_of_the_rate_per_second": {"r²SCAN": 1.6, "HSE06": -1.4, "DD-PBE0": -2.4, "HISS": -6.1, "HSE06, relaxed": -1.2}, "range_in_decades": 7.7}, "250 °C": {"prefactor_THz": 730.0, "log10_of_the_rate_per_second": {"r²SCAN": 5.2, "HSE06": 3.1, "DD-PBE0": 2.4, "HISS": -0.2, "HSE06, relaxed": 3.3}, "range_in_decades": 5.5}, "400 °C": {"prefactor_THz": 600.0, "log10_of_the_rate_per_second": {"r²SCAN": 7.3, "HSE06": 5.6, "DD-PBE0": 5.1, "HISS": 3.0, "HSE06, relaxed": 5.8}, "range_in_decades": 4.3}}}], "barriers_of_the_other_hops_that_were_found,_in_r²SCAN_at_the_lower_cutoff_eV": [1.12, 1.58, 2.09, 2.39, 2.42], "notes": ["r²SCAN's search also met a minimum 0.15 eV under the start, with the defect 5.5 Å away and 8 of the atoms moved by over 0.5 Å."]}], "note_on_the_runs": "A run of rough relaxations has up to four, with the time of all and the steps of the longest.", "run_times": ["rough r²SCAN relaxations of a search, in our DFT code, 6 runs (169 atoms): 198 to 938 s each on 4 vCPUs (AMD EPYC).", "rough r²SCAN bands, with their saddles and descents, in our DFT code, 14 runs (169 atoms): 736 to 9,651 s each on 4 vCPUs (AMD EPYC, Intel Xeon).", "r²SCAN saddle search and single point, in our DFT code, 2 runs (169 atoms): 566 to 829 s each on 8 vCPUs (Intel Xeon).", "single points in HSE06, DD-PBE0, HISS, with the search for lower states, in our DFT code, 3 runs (169 atoms): 39 to 53 s each on one H100.", "HSE06 saddle search and single point, in our DFT code, 2 runs (169 atoms): 35 to 38 s each on one H100.", "r²SCAN relaxation and single point, in our DFT code, 2 runs (169 atoms): 696 to 710 s each on 8 vCPUs (Intel Xeon).", "single points in HSE06, DD-PBE0, HISS, with the search for lower states, in our DFT code (169 atoms): 736 s on 16 vCPUs (AMD EPYC).", "HSE06 relaxation and single point, in our DFT code, 2 runs (169 atoms): 25 to 37 s each on one H100.", "the whole cell's rough r²SCAN force constants, by finite differences, in our DFT code, 3 runs (169 atoms): 226 to 249 s each on one H100."]}